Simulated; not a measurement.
{"property": "energy of a planar fault", "host": "ZrN", "host_structure": "rock-salt", "fault": "coherent twin boundary through the cations on (1 1 1)", "series": ["The coherent twin boundary through the cations on (1 1 1) in rock-salt crystals", "Planar faults in rock-salt ZrN"], "definition": "The energy is the excess over the perfect crystal, for each unit of the fault's area. The crystal is mirrored across the boundary.", "method": "r²SCAN, with plane waves and PAW, in a periodic cell of 28 atoms with no vacuum, and two boundaries in its 37 Å. The learned potential PET-MAD relaxed 4 shaken starts, and 4 in cells doubled in the plane. r²SCAN relaxed the ideal structure, the potential's lowest and a shake of the best, with the atoms and the cell's third vector free. No atom was added or removed. The plane waves faded out smoothly about a cutoff of 510 eV, with Gaussian smearing of 0.2 eV, and energies are taken to zero width. It was relaxed on 13×13×1 k-points, and its energy is on 25×25×2. The DFT code's search for lower electronic states ran on each final structure, and included magnetic ones. PBEsol, RPBE and LDA repeated it as single points on r²SCAN's structures, at 480, 480 and 480 eV. The structures were scaled by 0.993 for PBEsol, 1.007 for RPBE and 0.987 for LDA, which brings the pure host to that functional's own volume. There is no spin–orbit coupling, and no vibration or temperature. Neighbours are listed out to 2.80 Å, or to 1.22 times the nearest one's distance if that is more.", "known_errors": "Boundaries of this sort haven't been checked against measurements. Cells half as long again moved 14 faults' energies by 1.2 mJ/m² (0.5%) on average, and at most by 9 (2.5%). A search with about three times the starts changed none of 19 boundaries drawn at random. A metal's expansion is an estimate, corrected by the finer mesh's stress and a guessed stiffness, and can differ by 0.05 Å from its relaxed structure's.", "fault_energy_mJ_per_m2": {"r2SCAN": 43.8, "PBEsol": 119, "RPBE": 94.4, "LDA": 135}, "agreement": "The methods agree on the sign. They span 91.2, or 93% of their mean size.", "at_the_fault_r2SCAN": {"energy_for_each_cell_of_the_plane_meV": 24.9, "area_of_that_cell_ang2": 9.11, "on_the_coarser_mesh_mJ_per_m2": 37.9, "expansion_along_the_normal_ang": 0.08, "nearest_inequivalent_atoms": [{"element": "Zr", "height_ang": -5.34, "neighbours_ang": "3 N at 2.289, 3 N at 2.311", "bader_charge_e": 1.95}, {"element": "N", "height_ang": -3.99, "neighbours_ang": "3 Zr at 2.285, 3 Zr at 2.311", "bader_charge_e": -1.97}, {"element": "Zr", "height_ang": -2.68, "neighbours_ang": "3 N at 2.266, 3 N at 2.285", "bader_charge_e": 2.06}, {"element": "N", "height_ang": -1.4, "neighbours_ang": "3 Zr at 2.266, 3 Zr at 2.339", "bader_charge_e": -1.92}, {"element": "Zr", "height_ang": 0.0, "neighbours_ang": "6 N at 2.339", "bader_charge_e": 1.74}]}, "starts_on_the_coarser_mesh_r2SCAN": [{"start": "the ideal structure", "atoms": 28, "energy_mJ_per_m2": 37.9, "sideways_move_from_the_ideal_ang": 0.0, "ended": "as the one given"}, {"start": "the potential's lowest", "atoms": 28, "energy_mJ_per_m2": 38.0, "sideways_move_from_the_ideal_ang": 0.0}, {"start": "a shake of the best", "atoms": 28, "energy_mJ_per_m2": 37.9, "sideways_move_from_the_ideal_ang": 0.0}], "perfect_crystal_r2SCAN": {"space_group": "Fm-3m (225)", "unstrained_cell_to_which_the_indices_refer": {"a_ang": 4.586, "b_ang": 4.586, "c_ang": 4.586, "alpha": 90.0, "beta": 90.0, "gamma": 90.0}, "bulk_modulus_at_fixed_shape_and_sites_GPa": 262, "atoms": [{"element": "N", "neighbours_ang": "6 Zr at 2.293", "bader_charge_e": -1.98}, {"element": "Zr", "neighbours_ang": "6 N at 2.293", "bader_charge_e": 1.98}]}, "structure_r2SCAN": {"space_group": "P6_3/mmc (194)", "cell_ang": [[3.243, 0.0, 0.0], [1.621, 2.808, 0.0], [0.0, 0.0, 37.212]], "atoms_ang": ["N 0.000 0.000 -0.056", "Zr 1.621 0.936 1.274", "N 3.243 1.872 2.586", "Zr 0.000 0.000 3.904", "N 1.621 0.936 5.259", "Zr 3.243 1.872 6.568", "N 0.000 0.000 7.845", "Zr 1.621 0.936 9.247", "N 0.000 0.000 10.649", "Zr 3.243 1.872 11.926", "N 1.621 0.936 13.235", "Zr 0.000 0.000 14.590", "N 3.243 1.872 15.908", "Zr 1.621 0.936 17.220", "N 0.000 0.000 18.550", "Zr 3.243 1.872 19.880", "N 1.621 0.936 21.192", "Zr 0.000 0.000 22.510", "N 3.243 1.872 23.865", "Zr 1.621 0.936 25.174", "N 0.000 0.000 26.451", "Zr 3.243 1.872 27.853", "N 0.000 0.000 29.255", "Zr 1.621 0.936 30.532", "N 3.243 1.872 31.841", "Zr 0.000 0.000 33.196", "N 1.621 0.936 34.514", "Zr 3.243 1.872 35.826"]}, "run_times": ["r²SCAN relaxation of the perfect crystal, in the DFT code (2 atoms): 22 s on 8 vCPUs (AMD EPYC).", "a search of a boundary's structures on the learned potential PET-MAD (28 atoms): 44 s on 16 vCPUs (Intel Xeon).", "r²SCAN relaxation of a fault, with single points of it and of the perfect crystal, in the DFT code (28 atoms): 509 s on 16 vCPUs (AMD EPYC).", "PBEsol search for the perfect crystal's volume, in the DFT code (2 atoms): 23 s on 8 vCPUs (Intel Xeon).", "PBEsol single points on r²SCAN's structures, in the DFT code (28 atoms): 304 s on 16 vCPUs (Intel Xeon 6975P-C).", "RPBE search for the perfect crystal's volume, in the DFT code (2 atoms): 23 s on 8 vCPUs (Intel Xeon).", "RPBE single points on r²SCAN's structures, in the DFT code (28 atoms): 282 s on 16 vCPUs (Intel Xeon).", "LDA search for the perfect crystal's volume, in the DFT code (2 atoms): 22 s on 8 vCPUs (Intel Xeon).", "LDA single points on r²SCAN's structures, in the DFT code (28 atoms): 473 s on 16 vCPUs (Intel Xeon)."]}